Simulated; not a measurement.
{"property": "how strain changes a point defect's energies", "host": "polar Hf0.5Zr0.5O2 with its cations ordered", "formula": "HfZrO4", "defect": "Sr on a site of Hf paired with Y on a site of Hf", "symbol": "Sr_Hf–Y_Hf", "method": "Plane-wave PAW DFT, in a supercell of 144 sites with one k-point away from Γ, Gaussian smearing of 0.01 eV and no symmetry, at 0 K and without vibrations, dispersion or spin–orbit coupling. Each charge starts from its own lowest site, structure and spin, which a search of many sites, rebonded shapes and random moves had found in r²SCAN and HSE06, without strain and with an older build. HSE06 relaxed the atoms to 0.005 eV/Å without strain, and to 0.01 at each strain of the series. DD-r²SCAN and r²SCAN each moved the atoms again, without strain. Each method has its own lattice and elastic constants, and its cutoff's middle is 510 eV in HSE06, 570 eV in DD-r²SCAN and 570 eV in r²SCAN. DD-r²SCAN is a dielectric-dependent global hybrid on r²SCAN, whose 20.5% of exact exchange is the inverse of r²SCAN's optical permittivity. Each relaxed cell was searched for lower electronic states. A strained one starts from the unstrained structure and magnetic order, so another form may come lower under strain. Dipoles come from the stress less the perfect supercell's, averaged over the defect's own symmetry. Charged formation energies have Kumagai and Oba's correction, with r²SCAN's static permittivity and its slope in the strain. Their dipoles take the band edge's own slope, in place of the program's estimated offset.", "known_error": "Against measurements, and as a share of their mean size, HSE06 missed the volumes of 12 dopants in Si, Ge, GaAs and diamond by 20% on average, the pressure shifts of 16 levels in Si, Ge, GaAs and InP by 19%, and the traceless dipoles of 6 defects in Si and diamond by 26%, with every clear sign right. Most of those levels' shifts are largely the band's own. No other host was checked, and so no oxide or nitride.", "definitions": "Strain and stress are positive in tension. The conventional cell's a lies along x and its b in the plane of x and y, and tensors are listed as xx, yy, zz, yz, xz and xy. The elastic dipole is minus the formation energy's slope in the strain, with the atoms' chemical potentials fixed. The relaxation volume is that energy's slope in the pressure, where 1 Å³ is 6.24 meV/GPa. It's the crystal's change of volume at a fixed number of sites. An atom's listed neighbours are only its nearest, and may leave out bonds that are over about a tenth longer. A charged defect's values depend on where its electrons go, and have the Fermi level tied to the valence band's top unless they name the conduction band. Where a strain splits either edge, dipoles and slopes take its mean, while the series takes the highest valence state and the lowest conduction one. Under biaxial strain the crystal is a film on the named plane with a free face, and under uniaxial stress a bar along the named direction with free sides, both by linear elasticity. The values hold only for the printed form and its copies under the host's symmetry. Any form on an unlike site or along an unlike bond wasn't strained, though it can lie close in energy and have slopes of the other sign.", "notes": ["At the charge -3: In the search this pair lay above its separated parts at every Fermi level, so it isn't bound, and would last only while they can't move.", "By the search it can also take the charge 0, +1 and +2, at which it wasn't strained."], "host_crystal": {"space_group": "Pc", "a_b_c_Å": {"HSE06": [5.256, 5.046, 5.072], "DD-r²SCAN": [5.242, 5.034, 5.059], "r²SCAN": [5.265, 5.051, 5.078]}, "β_in_HSE06_degrees": 90.2, "volume_per_atom_Å3": {"HSE06": 11.21, "DD-r²SCAN": 11.13, "r²SCAN": 11.25}, "bulk_modulus_GPa": {"HSE06": 215, "DD-r²SCAN": 227, "r²SCAN": 214}, "elastic_constants_in_HSE06_GPa": {"C11": 370, "C12": 141, "C13": 105, "C22": 415, "C23": 132, "C25": 3, "C33": 406, "C35": 3, "C44": 95, "C46": -2, "C55": 88, "C66": 130}, "band_gap_eV": {"HSE06": 5.63, "DD-r²SCAN": 6.36, "r²SCAN": 4.47}, "gap_under_pressure_meV_per_GPa": {"HSE06": 10.9, "DD-r²SCAN": 13.5, "r²SCAN": 13.0}, "dipole_to_add_per_unit_charge_for_the_conduction_band_in_HSE06_eV": [-0.3, 3.6, 4.3, 0.0, 0.6, 0.0]}, "states": [{"charge": -1, "net_spin_μB": 0, "structure_in_HSE06": {"point_group_within_0.1_Å": "1", "in_words": "One Y has 8 O at 2.10 to 2.59 Å, and lies 0.44 Å from a site of Hf, which in the perfect crystal has 7 neighbours at a mean 2.15 Å. One Sr has 7 O at 2.33 to 2.51 Å, and lies 0.26 Å from a site of Hf, which in the perfect crystal has 7 neighbours at a mean 2.15 Å. The host's other largest moves are O by 0.75 Å, O by 0.35 Å and O by 0.34 Å.", "nearest_atoms_Å": ["Sr 1.41 -1.19 -0.11", "Y -1.41 1.18 0.11", "O -1.94 -0.56 -0.94", "O -2.62 2.45 1.27", "O -0.42 0.19 1.81", "O 0.58 1.04 -0.90", "O -2.73 2.37 -1.39", "O 0.02 -2.49 1.22", "O 3.38 -0.23 -1.00", "O 0.13 2.37 -1.29", "O 2.17 -0.32 2.01", "O -0.13 -2.50 -1.50", "O 0.14 2.73 1.22", "O 2.73 -2.84 -1.45", "O 2.82 -2.78 1.22", "O -3.04 -0.26 1.53"]}, "Bader_charges_and_volumes_in_HSE06": "Y +2.25 e and 11.2 Å³; Sr +1.61 e and 14.6 Å³; the perfect host's Hf +2.78 e and 9.7 Å³; the perfect host's O -1.38 e and 11.9 Å³; the perfect host's Zr +2.74 e and 9.8 Å³", "elastic_dipole_eV": {"HSE06": [23.5, 27.0, 32.7, 1.6, 0.6, 2.3], "DD-r²SCAN": [25.2, 28.1, 33.5, 1.8, 0.2, 2.4], "r²SCAN": [24.3, 27.0, 32.5, 1.6, 0.2, 2.4]}, "relaxation_volume_Å3": {"HSE06": 20.5, "DD-r²SCAN": 20.4, "r²SCAN": 20.9}, "relaxation_volume_with_the_Fermi_level_at_the_conduction_band_Å3": {"HSE06": 18.8, "DD-r²SCAN": 18.3, "r²SCAN": 18.8}, "slopes_of_the_formation_energy": {"meV_per_%_of_biaxial_strain": {"(0 0 1)": {"HSE06": -314, "DD-r²SCAN": -331, "r²SCAN": -317}}, "meV_per_%_of_strain_under_uniaxial_stress": {"[1 0 0]": {"HSE06": -103, "DD-r²SCAN": -109, "r²SCAN": -106}}}}, {"charge": -3, "net_spin_μB": 0, "structure_in_HSE06": {"point_group_within_0.1_Å": "1", "in_words": "One Y has 7 O at 2.15 to 2.39 Å, and lies on a site of Hf, which in the perfect crystal has 7 neighbours at a mean 2.15 Å. One Sr has 7 O at 2.26 to 2.46 Å, and lies on a site of Hf, which in the perfect crystal has 7 neighbours at a mean 2.15 Å. The host's other largest moves are O by 0.36 Å.", "nearest_atoms_Å": ["Sr 1.30 1.22 0.00", "Y -1.30 -1.23 0.00", "O -2.19 -2.99 -0.86", "O -0.27 0.09 -1.45", "O -2.75 -0.12 1.28", "O 0.40 3.10 -0.89", "O -0.12 0.10 1.43", "O 0.56 -2.26 -0.83", "O -0.65 -2.29 1.92", "O -2.93 -0.11 -1.34", "O 3.25 2.29 -0.90", "O 1.97 2.21 2.12", "O 2.59 -0.34 -1.39", "O 2.71 -0.27 1.34"]}, "Bader_charges_and_volumes_in_HSE06": "Y +2.26 e and 11.4 Å³; Sr +1.59 e and 13.9 Å³", "elastic_dipole_eV": {"HSE06": [21.5, 38.5, 37.8, -1.0, 1.0, -0.9], "DD-r²SCAN": [23.5, 40.3, 39.5, -1.0, 0.8, -0.9], "r²SCAN": [22.3, 38.4, 38.1, -1.0, 0.7, -0.9]}, "relaxation_volume_Å3": {"HSE06": 23.7, "DD-r²SCAN": 24.0, "r²SCAN": 24.3}, "relaxation_volume_with_the_Fermi_level_at_the_conduction_band_Å3": {"HSE06": 18.5, "DD-r²SCAN": 17.5, "r²SCAN": 18.0}, "slopes_of_the_formation_energy": {"meV_per_%_of_biaxial_strain": {"(0 0 1)": {"HSE06": -379, "DD-r²SCAN": -400, "r²SCAN": -377}}, "meV_per_%_of_strain_under_uniaxial_stress": {"[1 0 0]": {"HSE06": -42, "DD-r²SCAN": -44, "r²SCAN": -42}}}}], "levels": [{"transition": "(-1/-3)", "notes": ["These charges' lowest forms are different centres, on unlike sites, along unlike axes or with their parts exchanged. So this level and its shifts hold only if the defect can move from one to the other."], "above_the_valence_band_eV": {"HSE06": 1.48, "DD-r²SCAN": 1.77, "r²SCAN": 0.64}, "growth_of_its_distance_from_the_valence_band_meV_per_GPa": {"HSE06": 10, "DD-r²SCAN": 11, "r²SCAN": 11}, "growth_of_its_distance_from_the_conduction_band_meV_per_GPa": {"HSE06": 1, "DD-r²SCAN": 2, "r²SCAN": 2}}], "agreement_of_the_methods": "Each of the defect's volumes and slopes has 3 methods. Of the 9 that aren't close to zero, they agree on every sign, and their range is a median 5% of the largest size. They agree on the order of the charges' volumes.", "series_in_HSE06": {"hydrostatic_pressure": {"volume_change_%": [-1.5, 0.0, 1.5], "pressure_GPa": [3.38, 0.0, -3.06], "band_gap_eV": [5.668, 5.627, 5.598], "charge_-1": {"change_in_formation_energy_meV": [420, 0, -406], "mean_distance_from_Y_to_its_5_nearest_O_Å": [2.183, 2.195, 2.207], "mean_distance_from_Sr_to_its_7_nearest_O_Å": [2.424, 2.439, 2.454]}, "charge_-3": {"change_in_formation_energy_meV": [493, 0, -470], "mean_distance_from_Y_to_its_7_nearest_O_Å": [2.248, 2.261, 2.275], "mean_distance_from_Sr_to_its_7_nearest_O_Å": [2.374, 2.389, 2.405]}, "(-1/-3)_between_different_centres_above_the_valence_band_eV": [1.515, 1.479, 1.447]}, "biaxial_strain_on_(0 0 1)": {"strain_%": [-2.0, -1.0, 0.0, 1.0, 2.0], "stress_GPa": [-10.21, -4.89, 0.0, 4.36, 8.01], "volume_change_per_unit_strain": 1.42, "band_gap_eV": [5.648, 5.638, 5.627, 5.625, 5.643], "rise_of_the_valence_top_beyond_its_mean_slope_meV": [0, -1, 0, -4, -19], "charge_-1": {"change_in_formation_energy_meV": [608, 312, 0, -309, -589], "mean_distance_from_Y_to_its_5_nearest_O_Å": [2.175, 2.185, 2.195, 2.206, 2.216], "mean_distance_from_Sr_to_its_7_nearest_O_Å": [2.41, 2.424, 2.439, 2.454, 2.47]}, "charge_-3": {"change_in_formation_energy_meV": [746, 383, 0, -374, -708], "mean_distance_from_Y_to_its_7_nearest_O_Å": [2.241, 2.251, 2.261, 2.272, 2.284], "mean_distance_from_Sr_to_its_7_nearest_O_Å": [2.365, 2.377, 2.389, 2.402, 2.416]}, "(-1/-3)_between_different_centres_above_the_valence_band_eV": [1.548, 1.514, 1.479, 1.446, 1.419]}, "uniaxial_stress_along_[1 0 0]": {"strain_%": [-1.0, 0.0, 1.0], "stress_GPa": [-3.24, 0.0, 2.98], "volume_change_per_unit_strain": 0.55, "band_gap_eV": [5.607, 5.627, 5.648], "charge_-1": {"change_in_formation_energy_meV": [102, 0, -103], "mean_distance_from_Y_to_its_5_nearest_O_Å": [2.191, 2.195, 2.199], "mean_distance_from_Sr_to_its_7_nearest_O_Å": [2.436, 2.439, 2.443]}, "charge_-3": {"change_in_formation_energy_meV": [39, 0, -44], "mean_distance_from_Y_to_its_7_nearest_O_Å": [2.257, 2.261, 2.266], "mean_distance_from_Sr_to_its_7_nearest_O_Å": [2.385, 2.389, 2.394]}, "(-1/-3)_between_different_centres_above_the_valence_band_eV": [1.447, 1.479, 1.508]}}, "run_times": ["HSE06 relaxation and search for lower states of the perfect supercell, in the DFT code (144 atoms): 38 s on one H100.", "HSE06 relaxation and search for lower states, in the DFT code, 2 runs (144 atoms): 39 to 41 s each on one H100.", "HSE06 relaxations and searches for lower states under strain of the perfect supercell, in the DFT code, 2 runs (144 atoms): 71 to 140 s each on one H200.", "HSE06 relaxations and searches for lower states under strain of the perfect supercell, in the DFT code (144 atoms): 72 s on one H100.", "HSE06 relaxations and searches for lower states under strain, in the DFT code, 2 runs (144 atoms): 255 to 276 s each on one H100.", "DD-r²SCAN relaxation and search for lower states of the perfect supercell, in the DFT code (144 atoms): 51 s on one H100.", "DD-r²SCAN relaxation and search for lower states, in the DFT code, 2 runs (144 atoms): 52 to 53 s each on one H100.", "r²SCAN relaxation and search for lower states of the perfect supercell, in the DFT code (144 atoms): 185 s on 8 vCPUs (AMD EPYC).", "r²SCAN relaxation and search for lower states, in the DFT code, 2 runs (144 atoms): 327 to 399 s each on 8 vCPUs (AMD EPYC 9755)."]}